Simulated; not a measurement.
{"material": "R-3c Fe₂O₃(01-12) on Pmc2₁ AlInN₂(010) [wurtzite (10-10)]", "family": "junctions of semiconductors and insulators", "design": {"substrate": "AlInN2", "film": "Fe2O3", "fit": 1}, "method": "One abrupt interface between two stoichiometric slabs in vacuum, at 0 K, with the film strained to the substrate. Indices are on the axes of each space group's standard setting. Each crystal was relaxed beforehand in r²SCAN+rVV10 in VASP. The learned potential PET-MAD ranked its faces and endings, and with D3 chose the arrangement, and but for magnetic metals and some other magnets set the film's thinning and inner displacements and each slab's far face, which DFT holds as they are. r²SCAN+rVV10 in our DFT code (PAW, 480 eV, dipole correction) relaxed up to 6 Å on each side of the interface, and the same atoms of each slab alone, for up to three pairs of endings. The values are those of the pair with the highest work of separation less the cost of its two cuts, which is the potential's less what the bare slabs gain in DFT. Band edges are those of the unstrained bulk crystals in HSE06, plus any spin–orbit shift from r²SCAN in VASP, lined up by the atoms' potentials in each slab's middle, and followed to the interface along any field there.", "check_against_measurements": {"summary": "The valence offsets were compared with published measurements on 103 pairs, whatever face was measured, and the conduction offsets on 40, many of them derived from measured gaps. They were 0.91 and 0.93 eV off (root mean square). Half of the valence offsets were within 0.38 eV, but 19 missed by over 1 eV, and the worst by 3.9 eV. Sorted afterwards, those with a face that is said to be made neutral by a partly filled plane, or with a warning of a field, did no better than predicting no change, and those with a gap of over 6 eV were about 1.2 eV off. The work and the dipole are unchecked. About a fifth of the library was added after this comparison: most of its magnets, ordered alloys and semimetals, every crystal of over 24 atoms, and those with Pr, Nd or a noble gas.", "properties": {"valence offset": {"bar": "missed, with a mean error in a change of 0.92 eV, against a bar of 0.35 and 1.76 for predicting no change", "least_change_taken_as_resolved": "0.95 eV"}, "conduction offset": {"bar": "missed, with a mean error in a change of 0.70 eV, against a bar of 0.35 and 1.42 for predicting no change", "least_change_taken_as_resolved": "0.95 eV"}}}, "known_limit": "Our DFT code often warns that a k-mesh, which is shifted off Γ, lacks the crystal's symmetry. For 107 bulk crystals with that warning, the HSE06 gaps were within 0.1 eV of VASP's. Its effect on the slabs is untested.", "warnings": ["HSE06 can miss a magnet's gap by over 1 eV. It makes those of iron(III)'s and chromium(III)'s oxides too wide, and those of manganese(II)'s compounds too narrow.", "Under this face, AlInN₂'s ordered cell has planes with unlike shares of In and Al, where a random alloy's are alike. So its bare levels and the values belong to this ordering and ending, and needn't be the alloy's.", "AlInN₂ is a small ordered cell, which stands for a crystal whose mixed atoms are usually disordered. Its gap and band edges may differ from a random one's by a few tenths of an eV.", "Nothing tests how far the two crystals would react in time, or whether this interface could be grown. Other faces, endings or oxygen contents can give very different values."], "substrate": {"formula": "AlInN2", "space_group": "Pmc2_1", "lattice_lengths_A": [3.288, 5.762, 5.368], "face": "(010)", "cells_in_the_ending": 1, "outer_planes_before_relaxing": "InN, AlN at 1.0 Å, AlN at 2.7 Å", "on_the_relaxed_bare_face": "each element's outermost atom lies at a depth of 0.0 Å for N, 0.1 Å for In and 0.8 Å for Al", "hse06_gap_eV": 2.51, "r2scan_rvv10_gap_without_spin_orbit_coupling_eV": 1.75, "spin_orbit_coupling_included": true, "bare_ionisation_energy_eV": 6.04, "bare_electron_affinity_eV": 3.53}, "film": {"formula": "Fe2O3", "space_group": "R-3c", "lattice_lengths_A": [4.993, 4.993, 13.698], "face": "(01-12)", "cells_in_the_ending": 1, "outer_planes_before_relaxing": "O₂, Fe₂ at 0.4 Å, O₂ at 1.1 Å, Fe₂ at 1.9 Å", "on_the_relaxed_bare_face": "each element's outermost atom lies at a depth of 0.0 Å for O and 0.4 Å for Fe", "space_group_note": "The group is that without the spins. The cell was relaxed in a magnetic order of lower symmetry.", "note": "The lattice lengths are the unstrained crystal's, and the bare levels the strained film's.", "hse06_gap_eV": 3.44, "r2scan_rvv10_gap_without_spin_orbit_coupling_eV": 1.54, "spin_orbit_coupling_included": false, "bare_ionisation_energy_eV": 6.96, "bare_electron_affinity_eV": 3.52}, "fit": "2 cells of Fe₂O₃(01-12) on 3 of AlInN₂(010), with [01-1-1] along [001], in 53.0 Å² and 216 atoms; the film is strained by −0.6% and −1.2% in the plane and +1.2% along its normal", "values": {"valence_offset_eV": -0.55, "conduction_offset_eV": 0.38, "work_of_separation_J_per_m2": 1.42, "shortest_distance_across_A": 2.04, "interface_dipole_eV": 0.37, "alignment": "straddling (type I), with the lower conduction edge in AlInN₂ and the higher valence edge in AlInN₂"}, "standard_errors": {}, "definitions": {"valence_offset_eV": "The film's valence edge less the substrate's.", "conduction_offset_eV": "The film's conduction edge less the substrate's.", "work_of_separation_J_per_m2": "The energy to part the interface into two relaxed slabs, with the film still strained.", "shortest_distance_across_A": "The shortest distance between an atom of the substrate and one of the film.", "interface_dipole_eV": "How far joining raises the film's levels against the substrate's, from where a common vacuum level puts them."}, "search": ["the learned potential PET-MAD, with D3's dispersion, relaxed 32 placings, and has a work of separation of 1.50 J/m² for this one", "AlInN₂ ends, before relaxing and in one cell of its face, in InN, AlN at 1.0 Å, AlN at 2.7 Å", "Fe₂O₃ ends, before relaxing and in one cell of its face, in O₂, Fe₂ at 0.4 Å, O₂ at 1.1 Å, Fe₂ at 1.9 Å", "AlInN₂'s indices are on its ordered cell's axes, and its (010) is the (10-10) face of its parent wurtzite", "the potential has no spin, and was given Ga in place of Fe"], "other_endings": [], "bonding": "shortest distance across 2.04 Å (Fe–N, the film's atom first); contacts within 1.17 times their covalent radii and 0.7 Å of both atoms' shortest: Fe–N 3.8 per nm² at 2.04–2.05 Å, O–In 3.8 per nm² at 2.12–2.26 Å, Fe–In 1.9 per nm² at 2.88 Å", "magnetism": ["bulk Fe₂O₃ is antiferromagnetic, with 3.9 µB on Fe, which came lowest from 10 collinear starts in VASP's r²SCAN before it was relaxed, by 102 meV for each magnetic atom; longer and non-collinear orders weren't tried, and the real crystal's may differ", "in our DFT code's spheres, which differ from VASP's, its magnetic atoms nearest the interface have 3.4 to 3.6 µB on Fe, against 3.5 µB on Fe at the bare face; inside the slab they have 3.7 µB on Fe", "Fe₂O₃'s cells are counted as magnetic ones, and its slab's moments needn't cancel", "with spins started as in the bulk, the joined cell has 0.0 µB, and its parts 0.0"], "moments_of_the_structures_atoms_bohr_magnetons": [0.0, -0.0, 0.0, 0.0, 0.0, -0.0, -0.0, -0.0, -0.0, 0.0, 0.0, -0.0, -0.0, -0.0, -0.0, 0.0, -0.0, 0.0, 0.0, -0.0, 0.0, 0.0, -0.0, 0.0, -0.0, 0.0, 0.0, -0.01, -0.0, -0.0, -0.12, 0.0, 0.0, -0.0, 0.0, -0.0, -0.0, -0.0, -0.0, 0.0, -0.0, 0.0, 0.0, -0.0, 0.0, -0.0, -0.0, 0.0, -0.0, 0.0, 0.0, -0.0, 0.0, -0.0, -0.0, 0.0, -0.0, 0.0, 0.0, -0.0, -0.0, -0.0, -0.13, 0.0, -0.0, 0.0, 0.0, 0.0, -0.0, 0.0, -0.0, -0.0, 0.0, -0.0, 0.0, -0.0, 0.0, -0.0, -0.0, 0.0, -0.0, 0.0, 0.0, -0.0, 0.0, -0.0, -0.0, 0.0, -0.0, 0.0, 0.0, -0.0, 0.01, -0.0, -0.01, 0.0, 0.16, -0.16, 3.54, -3.55, 0.0, -0.0, 3.69, -3.69, 0.06, -0.06, 0.01, -0.01, 3.64, -3.64, 0.0, -0.0, 3.68, -3.68, -0.0, 0.0, -0.0, 0.0, 3.68, -3.68, -0.0, -0.0, 3.68, -3.68, -0.01, 0.01, -0.0, 0.0, 3.68, -3.68, 0.0, 0.0, 3.68, -3.68, -0.01, 0.01, -0.0, 0.0, 3.67, -3.68, -0.01, -0.01, 3.66, -3.64, 0.01, 0.04, 0.07, 0.01, 3.73, -3.61, 0.0, 0.04, 3.48, -3.59, 0.09, -0.12, 0.16, -0.16, 3.54, -3.55, 0.0, -0.0, 3.69, -3.69, 0.06, -0.06, 0.01, -0.01, 3.64, -3.64, 0.0, -0.0, 3.68, -3.68, -0.0, 0.0, -0.0, 0.0, 3.68, -3.68, 0.0, -0.0, 3.68, -3.68, -0.0, 0.01, -0.0, 0.0, 3.68, -3.68, 0.0, 0.0, 3.68, -3.68, -0.01, 0.01, -0.01, 0.0, 3.67, -3.67, 0.0, 0.02, 3.67, -3.63, 0.03, 0.02, 0.08, 0.06, 3.65, -3.61, 0.02, 0.06, 3.44, -3.57, 0.13, -0.09], "structure": {"cell_A": [[0.0, 5.368, 0.0], [-9.864, 0.0, 0.0], [0.0, 0.0, 57.6]], "symbols": "In N Al N N Al N In In N Al N N Al N In In N Al N N Al N In In N Al N N Al N In In N Al N N Al N In In N Al N N Al N In In N Al N N Al N In In N Al N N Al N In In N Al N N Al N In In N Al N N Al N In In N Al N N Al N In In N Al N N Al N In O O Fe Fe O O Fe Fe O O O O Fe Fe O O Fe Fe O O O O Fe Fe O O Fe Fe O O O O Fe Fe O O Fe Fe O O O O Fe Fe O O Fe Fe O O O O Fe Fe O O Fe Fe O O O O Fe Fe O O Fe Fe O O O O Fe Fe O O Fe Fe O O O O Fe Fe O O Fe Fe O O O O Fe Fe O O Fe Fe O O O O Fe Fe O O Fe Fe O O O O Fe Fe O O Fe Fe O O", "substrate_atoms": 96, "positions_from_the_learned_potential_A": [[-6.58, 5.17, 7.21], [-6.58, 3.13, 7.05], [-4.93, 2.66, 7.84], [-4.93, 0.78, 8.07], [-4.93, 3.48, 9.6], [-4.93, 5.35, 9.82], [-6.58, 0.51, 10.63], [-6.58, 2.69, 10.69], [-6.58, 5.36, 12.73], [-6.58, 3.18, 12.8], [-4.93, 2.67, 13.67], [-4.93, 0.8, 13.82], [-4.93, 3.48, 15.36], [-4.93, 5.36, 15.52], [-6.58, 0.5, 16.38], [-6.58, 2.68, 16.46], [-6.58, 5.36, 18.49], [-6.58, 3.18, 18.57], [-4.93, 2.67, 19.43], [-4.93, 0.8, 19.58], [-4.93, 3.48, 21.13], [-4.93, 5.36, 21.28], [-6.58, 0.5, 22.14], [-6.58, 2.68, 22.22], [-6.51, 0.01, 24.25], [-6.53, 3.19, 24.35], [-4.9, 2.68, 25.25], [-4.92, 0.8, 25.49], [-4.86, 3.5, 27.02], [-4.93, 0.02, 27.26], [-6.72, 0.51, 27.9], [-6.62, 2.68, 27.84], [-3.29, 5.17, 7.21], [-3.29, 3.13, 7.05], [-1.64, 2.66, 7.84], [-1.65, 0.78, 8.07], [-1.65, 3.48, 9.6], [-1.64, 5.35, 9.82], [-3.29, 0.51, 10.63], [-3.29, 2.69, 10.69], [-3.29, 5.36, 12.73], [-3.29, 3.18, 12.8], [-1.64, 2.67, 13.67], [-1.64, 0.8, 13.82], [-1.64, 3.48, 15.36], [-1.64, 5.36, 15.52], [-3.29, 0.5, 16.38], [-3.29, 2.68, 16.46], [-3.29, 5.36, 18.49], [-3.29, 3.18, 18.57], [-1.64, 2.67, 19.43], [-1.64, 0.8, 19.58], [-1.64, 3.48, 21.13], [-1.64, 5.36, 21.28], [-3.29, 0.5, 22.14], [-3.29, 2.68, 22.22], [-3.33, 0.0, 24.26], [-3.33, 3.2, 24.3], [-1.66, 2.69, 25.09], [-1.69, 0.82, 25.28], [-1.66, 3.53, 26.71], [-1.61, 0.0, 27.0], [-3.2, 0.54, 28.1], [-3.1, 2.72, 27.97], [-0.0, 5.17, 7.21], [-0.0, 3.13, 7.05], [-8.22, 2.66, 7.84], [-8.22, 0.78, 8.07], [-8.22, 3.48, 9.6], [-8.22, 5.35, 9.82], [-0.0, 0.51, 10.63], [-0.0, 2.69, 10.69], [0.0, 5.36, 12.73], [0.0, 3.18, 12.8], [-8.22, 2.67, 13.67], [-8.22, 0.8, 13.82], [-8.22, 3.48, 15.36], [-8.22, 5.36, 15.52], [0.0, 0.5, 16.38], [0.0, 2.68, 16.46], [0.0, 5.36, 18.49], [0.0, 3.18, 18.57], [-8.22, 2.67, 19.43], [-8.22, 0.8, 19.58], [-8.22, 3.48, 21.13], [-8.22, 5.36, 21.28], [0.0, 0.5, 22.14], [0.0, 2.68, 22.22], [-0.02, 0.01, 24.24], [-9.86, 3.19, 24.29], [-8.22, 2.66, 25.13], [-8.19, 0.79, 25.24], [-8.25, 3.47, 26.84], [-8.27, 5.35, 26.95], [-9.85, 0.5, 27.65], [-0.08, 2.55, 27.79], [-3.26, 3.18, 50.55], [-4.27, 0.49, 50.55], [-4.83, 2.27, 50.13], [-2.7, 4.96, 50.13], [-6.51, 1.08, 49.56], [-5.95, 3.77, 49.56], [-2.49, 2.59, 48.74], [-5.04, 5.28, 48.74], [-4.22, 1.83, 48.32], [-3.31, 4.52, 48.32], [-5.77, 0.06, 46.95], [-6.7, 2.74, 46.95], [-7.47, 4.66, 46.59], [-4.99, 1.98, 46.59], [-4.0, 3.47, 45.85], [-3.53, 0.79, 45.85], [-4.99, 4.94, 45.05], [-2.54, 2.25, 45.05], [-6.73, 4.19, 44.71], [-5.74, 1.51, 44.71], [-3.27, 2.36, 43.28], [-4.26, 5.04, 43.28], [-5.0, 1.61, 42.93], [-7.46, 4.3, 42.93], [-6.46, 0.4, 42.14], [-6.0, 3.08, 42.14], [-2.53, 1.86, 41.35], [-5.0, 4.54, 41.35], [-4.26, 1.12, 41.01], [-3.27, 3.8, 41.01], [-5.74, 4.65, 39.58], [-6.73, 1.97, 39.58], [-7.47, 3.91, 39.23], [-4.99, 1.22, 39.23], [-4.0, 2.69, 38.44], [-3.53, 0.01, 38.44], [-4.99, 4.16, 37.65], [-2.54, 1.47, 37.65], [-6.73, 3.41, 37.31], [-5.74, 0.73, 37.3], [-3.27, 1.58, 35.88], [-4.26, 4.26, 35.88], [-5.0, 0.83, 35.53], [-7.46, 3.52, 35.53], [-6.49, 5.0, 34.76], [-5.98, 2.3, 34.79], [-2.52, 1.09, 34.07], [-5.03, 3.79, 34.05], [-4.23, 0.31, 33.62], [-3.33, 3.01, 33.71], [-5.77, 3.84, 32.3], [-6.7, 1.26, 32.24], [-7.5, 3.06, 31.79], [-5.03, 0.49, 31.91], [-3.86, 1.8, 30.96], [-3.33, 4.34, 31.03], [-4.96, 3.37, 30.64], [-2.69, 0.43, 29.99], [-6.5, 2.48, 29.95], [-5.44, 5.15, 30.15], [-8.2, 3.18, 50.55], [-9.2, 0.49, 50.55], [-9.77, 2.27, 50.13], [-7.63, 4.96, 50.13], [-1.58, 1.08, 49.56], [-1.02, 3.77, 49.56], [-7.42, 2.59, 48.74], [-0.11, 5.28, 48.74], [-9.16, 1.83, 48.32], [-8.24, 4.52, 48.32], [-0.83, 0.06, 46.95], [-1.76, 2.74, 46.95], [-2.54, 4.66, 46.59], [-0.06, 1.98, 46.59], [-8.93, 3.47, 45.85], [-8.47, 0.79, 45.85], [-0.06, 4.94, 45.05], [-7.47, 2.25, 45.05], [-1.79, 4.19, 44.71], [-0.81, 1.51, 44.71], [-8.2, 2.36, 43.28], [-9.19, 5.04, 43.28], [-0.07, 1.61, 42.93], [-2.53, 4.3, 42.93], [-1.53, 0.4, 42.14], [-1.07, 3.08, 42.14], [-7.46, 1.86, 41.35], [-0.07, 4.54, 41.35], [-9.19, 1.12, 41.01], [-8.2, 3.8, 41.01], [-0.81, 4.65, 39.58], [-1.79, 1.97, 39.58], [-2.54, 3.91, 39.23], [-0.06, 1.22, 39.23], [-8.93, 2.69, 38.44], [-8.47, 0.01, 38.44], [-0.06, 4.16, 37.65], [-7.47, 1.47, 37.65], [-1.79, 3.41, 37.31], [-0.81, 0.73, 37.3], [-8.2, 1.58, 35.88], [-9.19, 4.26, 35.88], [-0.07, 0.83, 35.53], [-2.53, 3.52, 35.53], [-1.54, 4.99, 34.78], [-1.02, 2.34, 34.8], [-7.45, 1.13, 33.98], [-0.04, 3.82, 34.0], [-9.17, 0.37, 33.56], [-8.21, 3.04, 33.62], [-0.81, 3.91, 32.28], [-1.78, 1.33, 32.37], [-2.46, 3.05, 32.04], [-0.07, 0.81, 31.84], [-8.98, 2.18, 30.97], [-8.27, 4.67, 30.77], [-0.15, 3.79, 30.49], [-7.1, 0.48, 29.83], [-1.44, 2.85, 29.48], [-0.88, 0.15, 30.25]], "relaxed_positions_A": [[-6.58, 5.17, 7.21], [-6.58, 3.13, 7.05], [-4.93, 2.66, 7.84], [-4.93, 0.78, 8.07], [-4.93, 3.48, 9.6], [-4.93, 5.35, 9.82], [-6.58, 0.51, 10.63], [-6.58, 2.69, 10.69], [-6.58, 5.36, 12.73], [-6.58, 3.18, 12.8], [-4.93, 2.67, 13.67], [-4.93, 0.8, 13.82], [-4.93, 3.48, 15.36], [-4.93, 5.36, 15.52], [-6.58, 0.5, 16.38], [-6.58, 2.68, 16.46], [-6.58, 5.36, 18.49], [-6.58, 3.18, 18.57], [-4.93, 2.67, 19.43], [-4.93, 0.8, 19.58], [-4.93, 3.48, 21.13], [-4.93, 5.36, 21.28], [-6.58, 0.5, 22.14], [-6.58, 2.68, 22.22], [-6.52, 0.01, 24.26], [-6.54, 3.2, 24.35], [-4.91, 2.69, 25.24], [-4.92, 0.81, 25.48], [-4.88, 3.51, 27.01], [-4.94, 0.04, 27.24], [-6.71, 0.52, 27.91], [-6.62, 2.68, 27.85], [-3.29, 5.17, 7.21], [-3.29, 3.13, 7.05], [-1.64, 2.66, 7.84], [-1.65, 0.78, 8.07], [-1.65, 3.48, 9.6], [-1.64, 5.35, 9.82], [-3.29, 0.51, 10.63], [-3.29, 2.69, 10.69], [-3.29, 5.36, 12.73], [-3.29, 3.18, 12.8], [-1.64, 2.67, 13.67], [-1.64, 0.8, 13.82], [-1.64, 3.48, 15.36], [-1.64, 5.36, 15.52], [-3.29, 0.5, 16.38], [-3.29, 2.68, 16.46], [-3.29, 5.36, 18.49], [-3.29, 3.18, 18.57], [-1.64, 2.67, 19.43], [-1.64, 0.8, 19.58], [-1.64, 3.48, 21.13], [-1.64, 5.36, 21.28], [-3.29, 0.5, 22.14], [-3.29, 2.68, 22.22], [-3.33, 0.01, 24.26], [-3.32, 3.2, 24.31], [-1.67, 2.69, 25.12], [-1.69, 0.82, 25.3], [-1.66, 3.53, 26.78], [-1.63, 0.02, 27.03], [-3.22, 0.54, 28.08], [-3.16, 2.72, 28.0], [-0.0, 5.17, 7.21], [-0.0, 3.13, 7.05], [-8.22, 2.66, 7.84], [-8.22, 0.78, 8.07], [-8.22, 3.48, 9.6], [-8.22, 5.35, 9.82], [-0.0, 0.51, 10.63], [-0.0, 2.69, 10.69], [0.0, 5.36, 12.73], [0.0, 3.18, 12.8], [-8.22, 2.67, 13.67], [-8.22, 0.8, 13.82], [-8.22, 3.48, 15.36], [-8.22, 5.36, 15.52], [0.0, 0.5, 16.38], [0.0, 2.68, 16.46], [0.0, 5.36, 18.49], [0.0, 3.18, 18.57], [-8.22, 2.67, 19.43], [-8.22, 0.8, 19.58], [-8.22, 3.48, 21.13], [-8.22, 5.36, 21.28], [0.0, 0.5, 22.14], [0.0, 2.68, 22.22], [-0.02, 0.01, 24.25], [-9.87, 3.2, 24.3], [-8.22, 2.67, 25.14], [-8.2, 0.8, 25.25], [-8.26, 3.49, 26.84], [-8.27, 5.38, 26.97], [-9.85, 0.53, 27.69], [-0.07, 2.57, 27.79], [-3.22, 3.2, 50.61], [-4.22, 0.51, 50.61], [-4.79, 2.3, 50.19], [-2.65, 4.98, 50.19], [-6.47, 1.11, 49.62], [-5.91, 3.79, 49.62], [-2.44, 2.62, 48.8], [-5.0, 5.3, 48.8], [-4.18, 1.86, 48.38], [-3.26, 4.54, 48.38], [-5.72, 0.08, 47.01], [-6.65, 2.77, 47.01], [-7.43, 4.68, 46.65], [-4.95, 2.0, 46.65], [-3.96, 3.49, 45.91], [-3.49, 0.81, 45.91], [-4.95, 4.96, 45.12], [-2.5, 2.27, 45.12], [-6.68, 4.22, 44.77], [-5.7, 1.53, 44.77], [-3.23, 2.38, 43.34], [-4.22, 5.06, 43.34], [-4.96, 1.64, 42.99], [-7.42, 4.32, 42.99], [-6.42, 0.42, 42.21], [-5.96, 3.1, 42.2], [-2.48, 1.89, 41.41], [-4.96, 4.57, 41.41], [-4.22, 1.14, 41.07], [-3.23, 3.83, 41.07], [-5.7, 4.67, 39.64], [-6.68, 1.99, 39.64], [-7.43, 3.93, 39.29], [-4.95, 1.25, 39.29], [-3.96, 2.71, 38.5], [-3.49, 0.03, 38.5], [-4.95, 4.18, 37.71], [-2.5, 1.49, 37.71], [-6.68, 3.44, 37.37], [-5.7, 0.75, 37.37], [-3.23, 1.6, 35.94], [-4.22, 4.28, 35.94], [-4.96, 0.86, 35.59], [-7.42, 3.54, 35.59], [-6.48, 5.01, 34.81], [-5.92, 2.32, 34.82], [-2.48, 1.1, 34.02], [-4.98, 3.8, 34.05], [-4.2, 0.34, 33.65], [-3.27, 3.02, 33.68], [-5.76, 3.84, 32.33], [-6.65, 1.22, 32.24], [-7.52, 3.07, 31.79], [-4.96, 0.5, 31.89], [-3.91, 1.9, 30.97], [-3.37, 4.54, 31.08], [-5.0, 3.46, 30.61], [-2.59, 0.61, 30.02], [-6.53, 2.52, 29.95], [-5.53, 5.15, 30.11], [-8.15, 3.2, 50.61], [-9.16, 0.51, 50.61], [-9.72, 2.3, 50.19], [-7.59, 4.98, 50.19], [-1.54, 1.11, 49.62], [-0.98, 3.79, 49.62], [-7.38, 2.62, 48.8], [-0.07, 5.3, 48.8], [-9.11, 1.86, 48.38], [-8.2, 4.54, 48.38], [-0.79, 0.08, 47.01], [-1.72, 2.77, 47.01], [-2.5, 4.68, 46.65], [-0.02, 2.0, 46.65], [-8.89, 3.49, 45.91], [-8.42, 0.81, 45.91], [-0.02, 4.96, 45.12], [-7.43, 2.27, 45.12], [-1.75, 4.22, 44.77], [-0.76, 1.53, 44.77], [-8.16, 2.38, 43.34], [-9.15, 5.06, 43.34], [-0.03, 1.64, 42.99], [-2.49, 4.32, 42.99], [-1.49, 0.42, 42.21], [-1.03, 3.1, 42.2], [-7.42, 1.89, 41.41], [-0.03, 4.57, 41.41], [-9.15, 1.14, 41.07], [-8.16, 3.83, 41.07], [-0.76, 4.67, 39.64], [-1.75, 1.99, 39.64], [-2.5, 3.93, 39.29], [-0.02, 1.25, 39.29], [-8.89, 2.71, 38.5], [-8.42, 0.03, 38.5], [-0.02, 4.18, 37.71], [-7.43, 1.49, 37.71], [-1.75, 3.44, 37.37], [-0.76, 0.75, 37.37], [-8.16, 1.6, 35.94], [-9.15, 4.28, 35.94], [-0.03, 0.86, 35.59], [-2.49, 3.54, 35.59], [-1.53, 5.01, 34.81], [-0.97, 2.34, 34.82], [-7.43, 1.11, 33.98], [-0.01, 3.82, 34.01], [-9.13, 0.35, 33.6], [-8.19, 3.02, 33.61], [-0.79, 3.86, 32.3], [-1.69, 1.28, 32.29], [-2.51, 3.05, 31.94], [-0.01, 0.6, 31.8], [-8.97, 2.02, 30.92], [-8.31, 4.63, 30.85], [-0.18, 3.62, 30.47], [-7.19, 0.58, 29.9], [-1.64, 2.61, 29.66], [-0.87, -0.1, 30.14]], "largest_force_eV_per_A": 0.07}, "run_times": ["structure search with the learned potential PET-MAD and D3 (216 atoms): 657 s on 16 vCPUs (AMD EPYC).", "r²SCAN+rVV10 potentials and edges of a bulk crystal in our DFT code, 2 runs (8 to 10 atoms): 5 to 8 s each on 16 vCPUs (AMD EPYC).", "HSE06 band edges of a bulk crystal in our DFT code, 2 runs (8 to 10 atoms): 9 to 16 s each on 16 vCPUs (AMD EPYC).", "r²SCAN+rVV10 relaxation of a slab in our DFT code (216 atoms): 1,685 s on 60 vCPUs (Intel Xeon).", "r²SCAN+rVV10 single point of a slab in our DFT code (216 atoms): 284 s on 60 vCPUs (AMD EPYC).", "r²SCAN+rVV10 relaxation of a slab in our DFT code, 2 runs (96 to 120 atoms): 121 to 572 s each on 16 vCPUs (Intel Xeon).", "r²SCAN+rVV10 single point of a slab in our DFT code, 2 runs (96 to 120 atoms): 53 to 166 s each on 16 vCPUs (Intel Xeon)."]}